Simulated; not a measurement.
{"material": "P-3c1 Mg₄Ta₂O₉(0001) on P6₃/mmc WSe₂(0001)", "family": "junctions of semiconductors and insulators", "design": {"substrate": "WSe2", "film": "Mg4Ta2O9", "fit": 1}, "method": "One abrupt interface between two stoichiometric slabs in vacuum, at 0 K, with the film strained to the substrate. Indices are on the axes of each space group's standard setting. Each crystal was relaxed beforehand in r²SCAN+rVV10 in VASP. The learned potential PET-MAD ranked its faces and endings, and with D3 chose the arrangement, and but for magnetic metals and some other magnets set the film's thinning and inner displacements and each slab's far face, which DFT holds as they are. r²SCAN+rVV10 in our DFT code (PAW, 480 eV, dipole correction) relaxed up to 6 Å on each side of the interface, and the same atoms of each slab alone, for up to three pairs of endings. The values are those of the pair with the highest work of separation less the cost of its two cuts, which is the potential's less what the bare slabs gain in DFT. Band edges are those of the unstrained bulk crystals in HSE06, plus any spin–orbit shift from r²SCAN in VASP, lined up by the atoms' potentials in each slab's middle, and followed to the interface along any field there.", "check_against_measurements": {"summary": "The valence offsets were compared with published measurements on 103 pairs, whatever face was measured, and the conduction offsets on 40, many of them derived from measured gaps. They were 0.91 and 0.93 eV off (root mean square). Half of the valence offsets were within 0.38 eV, but 19 missed by over 1 eV, and the worst by 3.9 eV. Sorted afterwards, those with a face that is said to be made neutral by a partly filled plane, or with a warning of a field, did no better than predicting no change, and those with a gap of over 6 eV were about 1.2 eV off. The work and the dipole are unchecked. About a fifth of the library was added after this comparison: most of its magnets, ordered alloys and semimetals, every crystal of over 24 atoms, and those with Pr, Nd or a noble gas.", "properties": {"valence offset": {"bar": "missed, with a mean error in a change of 0.92 eV, against a bar of 0.35 and 1.76 for predicting no change", "least_change_taken_as_resolved": "0.95 eV"}, "conduction offset": {"bar": "missed, with a mean error in a change of 0.70 eV, against a bar of 0.35 and 1.42 for predicting no change", "least_change_taken_as_resolved": "0.95 eV"}}}, "warnings": ["Only those faces of Mg₄Ta₂O₉ that have small cells were tried, so it may have one of lower energy.", "Nothing tests how far the two crystals would react in time, or whether this interface could be grown. Other faces, endings or oxygen contents can give very different values."], "substrate": {"formula": "WSe2", "space_group": "P6_3/mmc", "lattice_lengths_A": [3.299, 3.299, 13.083], "face": "(0001)", "cells_in_the_ending": 1, "outer_planes_before_relaxing": "Se, W at 1.7 Å", "on_the_relaxed_bare_face": "each element's outermost atom lies at a depth of 0.0 Å for Se and 1.7 Å for W", "hse06_gap_eV": 1.42, "r2scan_rvv10_gap_without_spin_orbit_coupling_eV": 1.12, "spin_orbit_coupling_included": true, "bare_ionisation_energy_eV": 5.12, "bare_electron_affinity_eV": 3.7}, "film": {"formula": "Mg4Ta2O9", "space_group": "P-3c1", "lattice_lengths_A": [5.135, 5.135, 13.96], "face": "(0001)", "cells_in_the_ending": 1, "outer_planes_before_relaxing": "Mg, O₃ at 1.0 Å, Ta at 1.8 Å, Mg at 2.4 Å", "on_the_relaxed_bare_face": "each element's outermost atom lies at a depth of 0.0 Å for Mg, 0.4 Å for O and 1.3 Å for Ta", "note": "The lattice lengths are the unstrained crystal's, and the bare levels the strained film's.", "hse06_gap_eV": 5.89, "r2scan_rvv10_gap_without_spin_orbit_coupling_eV": 4.82, "spin_orbit_coupling_included": true, "bare_ionisation_energy_eV": 6.05, "bare_electron_affinity_eV": 0.16}, "fit": "3 cells of Mg₄Ta₂O₉(0001) on 7 of WSe₂(0001), with [10-10] along [5-4-10], in 66.0 Å² and 219 atoms; the film is strained by −1.9% and −1.9% in the plane and +1.4% along its normal", "values": {"valence_offset_eV": -0.93, "conduction_offset_eV": 3.54, "work_of_separation_J_per_m2": 0.43, "shortest_distance_across_A": 2.82, "interface_dipole_eV": 0.0, "alignment": "straddling (type I), with the lower conduction edge in WSe₂ and the higher valence edge in WSe₂"}, "standard_errors": {}, "definitions": {"valence_offset_eV": "The film's valence edge less the substrate's.", "conduction_offset_eV": "The film's conduction edge less the substrate's.", "work_of_separation_J_per_m2": "The energy to part the interface into two relaxed slabs, with the film still strained.", "shortest_distance_across_A": "The shortest distance between an atom of the substrate and one of the film.", "interface_dipole_eV": "How far joining raises the film's levels against the substrate's, from where a common vacuum level puts them."}, "search": ["the learned potential PET-MAD, with D3's dispersion, relaxed 32 placings, and has a work of separation of 0.68 J/m² for this one", "WSe₂ ends, before relaxing and in one cell of its face, in Se, W at 1.7 Å", "Mg₄Ta₂O₉ ends, before relaxing and in one cell of its face, in Mg, O₃ at 1.0 Å, Ta at 1.8 Å, Mg at 2.4 Å"], "other_endings": [], "bonding": "shortest distance across 2.82 Å (Mg–Se, the film's atom first); contacts within 1.17 times their covalent radii and 0.7 Å of both atoms' shortest: Mg–Se 3.0 per nm² at 2.82–2.97 Å", "structure": {"cell_A": [[-1.65, 8.572, 0.0], [-6.599, -5.715, 0.0], [0.0, 0.0, 60.48]], "symbols": "Se W Se Se W Se Se W Se Se W Se Se W Se Se W Se Se W Se Se W Se Se W Se Se W Se Se W Se Se W Se Se W Se Se W Se Se W Se Se W Se Se W Se Se W Se Se W Se Se W Se Se W Se Se W Se Se W Se Se W Se Se W Se Se W Se Se W Se Se W Se Mg O O O Ta Mg O O O Mg Ta O O O Mg Mg O O O Ta Mg O O O Mg Ta O O O Mg Mg O O O Ta Mg O O O Mg Ta O O O Mg Mg O O O Ta Mg O O O Mg Ta O O O Mg Mg O O O Ta Mg O O O Mg Ta O O O Mg Mg O O O Ta Mg O O O Mg Ta O O O Mg Mg O O O Ta Mg O O O Mg Ta O O O Mg Mg O O O Ta Mg O O O Mg Ta O O O Mg Mg O O O Ta Mg O O O Mg Ta O O O Mg", "substrate_atoms": 84, "positions_from_the_learned_potential_A": [[-3.29, -1.91, 7.41], [-4.95, -0.96, 9.08], [-3.3, -1.91, 10.74], [-4.95, -0.95, 14.05], [-3.3, -1.9, 15.72], [-4.95, -0.95, 17.39], [-3.3, -1.9, 20.6], [-4.95, -0.95, 22.26], [-3.3, -1.9, 23.93], [-4.95, -0.98, 27.22], [-3.31, -1.94, 28.89], [-4.96, -0.98, 30.55], [-4.94, 0.95, 7.41], [-6.59, 1.9, 9.08], [-4.95, 0.95, 10.74], [-6.6, 1.9, 14.05], [-4.95, 0.95, 15.72], [-6.6, 1.9, 17.39], [-4.95, 0.95, 20.6], [-6.6, 1.9, 22.26], [-4.95, 0.95, 23.93], [-6.6, 1.88, 27.24], [-4.95, 0.92, 28.89], [-6.59, 1.87, 30.55], [-1.64, 0.95, 7.41], [-3.3, 1.9, 9.08], [-1.65, 0.95, 10.74], [-3.3, 1.9, 14.05], [-1.65, 0.95, 15.72], [-3.3, 1.9, 17.39], [-1.65, 0.95, 20.6], [-3.3, 1.9, 22.26], [-1.65, 0.95, 23.93], [-3.3, 1.88, 27.24], [-1.67, 0.92, 28.91], [-3.32, 1.88, 30.57], [-3.29, 3.8, 7.41], [-4.95, 4.76, 9.08], [-3.3, 3.8, 10.74], [-4.95, 4.76, 14.05], [-3.3, 3.81, 15.72], [-4.95, 4.76, 17.39], [-3.3, 3.81, 20.6], [-4.95, 4.76, 22.26], [-3.3, 3.81, 23.93], [-4.95, 4.73, 27.24], [-3.3, 3.78, 28.9], [-4.94, 4.74, 30.57], [-6.59, 3.8, 7.41], [-6.59, -3.82, 9.08], [-6.59, 3.8, 10.74], [-6.6, -3.81, 14.05], [-6.6, 3.81, 15.72], [-6.6, -3.81, 17.39], [-6.6, 3.81, 20.6], [-6.6, -3.81, 22.26], [-6.6, 3.81, 23.93], [-6.61, -3.85, 27.25], [-6.59, 3.79, 28.91], [-6.61, -3.83, 30.53], [-6.59, -1.91, 7.41], [-1.65, 4.76, 9.08], [-6.59, -1.91, 10.74], [-1.65, 4.76, 14.05], [-6.6, -1.9, 15.72], [-1.65, 4.76, 17.39], [-6.6, -1.9, 20.6], [-1.65, 4.76, 22.26], [-6.6, -1.9, 23.93], [-1.66, 4.73, 27.23], [-6.61, -1.92, 28.89], [-1.65, 4.72, 30.57], [-1.64, 6.66, 7.41], [-1.65, -0.96, 9.08], [-1.65, 6.66, 10.74], [-1.65, -0.95, 14.05], [-1.65, 6.67, 15.72], [-1.65, -0.95, 17.39], [-1.65, 6.67, 20.6], [-1.65, -0.95, 22.26], [-1.65, 6.67, 23.93], [-1.65, -0.98, 27.25], [-1.65, 6.62, 28.91], [-1.66, -1.0, 30.55], [-7.57, -0.44, 53.07], [-6.05, -4.54, 52.61], [-1.98, 2.21, 52.61], [-6.42, -1.83, 52.61], [-3.17, 3.37, 51.75], [-7.02, -3.29, 51.23], [-2.01, 6.73, 50.26], [-1.71, 3.65, 50.26], [-0.84, 0.69, 50.26], [-7.57, -0.44, 49.37], [-3.17, 3.38, 48.76], [-6.5, -1.6, 47.92], [-7.1, 1.07, 47.92], [-2.51, 4.94, 47.92], [-7.02, -3.29, 46.93], [-7.57, -0.44, 46.52], [-1.49, 3.59, 45.53], [-0.89, 0.92, 45.53], [-5.48, -2.95, 45.53], [-3.17, 3.37, 44.69], [-7.02, -3.29, 44.05], [-2.7, 4.76, 43.18], [-6.26, -1.67, 43.19], [-2.2, 2.27, 43.19], [-7.57, -0.44, 42.33], [-3.17, 3.37, 41.68], [-1.95, 6.5, 40.84], [-6.02, -0.2, 40.84], [-1.54, 3.82, 40.84], [-7.02, -3.29, 39.87], [-7.57, -0.43, 39.43], [-6.04, -4.51, 38.46], [-1.97, 2.18, 38.46], [-6.46, -1.83, 38.46], [-3.17, 3.37, 37.6], [-7.02, -3.29, 36.98], [-1.98, 6.72, 36.14], [-1.72, 3.67, 36.12], [-0.85, 0.68, 36.13], [-7.57, -0.44, 35.12], [-3.18, 3.38, 34.61], [-6.47, -1.6, 33.77], [-7.11, 1.08, 33.79], [-2.55, 4.93, 33.78], [-7.0, -3.31, 33.17], [-5.92, 4.33, 53.07], [-4.4, 0.22, 52.61], [-6.93, 1.26, 52.61], [-4.77, 2.93, 52.61], [-8.12, 2.42, 51.75], [-5.37, 1.47, 51.23], [-5.31, -2.79, 50.26], [-6.66, 2.7, 50.26], [-5.79, -0.26, 50.26], [-5.92, 4.33, 49.37], [-8.12, 2.42, 48.76], [-4.85, 3.16, 47.92], [-3.8, -2.74, 47.92], [-5.81, -4.59, 47.92], [-5.37, 1.47, 46.93], [-5.92, 4.33, 46.52], [-6.44, 2.63, 45.53], [-5.84, -0.04, 45.53], [-3.83, 1.81, 45.53], [-8.12, 2.42, 44.69], [-5.37, 1.47, 44.05], [-6.0, -4.76, 43.18], [-4.61, 3.09, 43.19], [-7.15, 1.32, 43.19], [-5.92, 4.33, 42.33], [-8.12, 2.42, 41.68], [-5.25, -3.03, 40.84], [-4.37, 4.57, 40.84], [-6.49, 2.87, 40.84], [-5.37, 1.47, 39.87], [-5.92, 4.33, 39.43], [-4.39, 0.25, 38.46], [-6.92, 1.23, 38.46], [-4.81, 2.93, 38.46], [-8.12, 2.42, 37.6], [-5.37, 1.47, 36.98], [-5.29, -2.79, 36.12], [-6.66, 2.72, 36.13], [-5.81, -0.28, 36.12], [-5.92, 4.33, 35.12], [-8.11, 2.41, 34.63], [-4.82, 3.16, 33.76], [-3.81, -2.7, 33.77], [-5.8, -4.63, 33.79], [-5.38, 1.47, 33.1], [-2.62, 0.52, 53.07], [-2.75, 4.98, 52.61], [-3.63, -2.55, 52.61], [-1.47, -0.88, 52.61], [-4.82, -1.39, 51.75], [-3.72, 6.23, 51.23], [-3.66, 1.97, 50.26], [-3.36, -1.11, 50.26], [-4.14, 4.5, 50.26], [-2.62, 0.52, 49.37], [-4.82, -1.39, 48.76], [-1.55, -0.65, 47.92], [-2.15, 2.02, 47.92], [-4.16, 0.18, 47.92], [-3.72, 6.23, 46.93], [-2.62, 0.52, 46.52], [-3.14, -1.18, 45.53], [-4.19, 4.73, 45.53], [-2.18, 6.57, 45.53], [-4.82, -1.39, 44.69], [-3.72, 6.23, 44.05], [-4.35, 0.0, 43.18], [-1.31, -0.72, 43.19], [-3.85, -2.49, 43.19], [-2.62, 0.52, 42.33], [-4.82, -1.39, 41.68], [-3.6, 1.74, 40.84], [-1.07, 0.76, 40.84], [-3.19, -0.94, 40.84], [-3.72, 6.23, 39.87], [-2.62, 0.52, 39.43], [-2.74, 5.01, 38.46], [-3.62, -2.58, 38.46], [-1.51, -0.88, 38.46], [-4.82, -1.39, 37.6], [-3.72, 6.23, 36.98], [-3.64, 1.97, 36.12], [-3.37, -1.08, 36.12], [-4.16, 4.49, 36.12], [-2.62, 0.53, 35.12], [-4.82, -1.37, 34.61], [-1.53, -0.64, 33.81], [-2.15, 2.06, 33.78], [-4.18, 0.16, 33.76], [-3.73, 6.25, 33.11]], "relaxed_positions_A": [[-3.29, -1.91, 7.41], [-4.95, -0.96, 9.08], [-3.3, -1.91, 10.74], [-4.95, -0.95, 14.05], [-3.3, -1.9, 15.72], [-4.95, -0.95, 17.39], [-3.3, -1.9, 20.6], [-4.95, -0.95, 22.26], [-3.3, -1.9, 23.93], [-4.93, -0.99, 27.19], [-3.29, -1.95, 28.86], [-4.94, -1.0, 30.54], [-4.94, 0.95, 7.41], [-6.59, 1.9, 9.08], [-4.95, 0.95, 10.74], [-6.6, 1.9, 14.05], [-4.95, 0.95, 15.72], [-6.6, 1.9, 17.39], [-4.95, 0.95, 20.6], [-6.6, 1.9, 22.26], [-4.95, 0.95, 23.93], [-6.59, 1.87, 27.21], [-4.93, 0.91, 28.86], [-6.58, 1.87, 30.53], [-1.64, 0.95, 7.41], [-3.3, 1.9, 9.08], [-1.65, 0.95, 10.74], [-3.3, 1.9, 14.05], [-1.65, 0.95, 15.72], [-3.3, 1.9, 17.39], [-1.65, 0.95, 20.6], [-3.3, 1.9, 22.26], [-1.65, 0.95, 23.93], [-3.28, 1.87, 27.2], [-1.65, 0.91, 28.88], [-3.29, 1.87, 30.55], [-3.29, 3.8, 7.41], [-4.95, 4.76, 9.08], [-3.3, 3.8, 10.74], [-4.95, 4.76, 14.05], [-3.3, 3.81, 15.72], [-4.95, 4.76, 17.39], [-3.3, 3.81, 20.6], [-4.95, 4.76, 22.26], [-3.3, 3.81, 23.93], [-4.93, 4.72, 27.2], [-3.28, 3.77, 28.87], [-4.93, 4.72, 30.55], [-6.59, 3.8, 7.41], [-6.59, -3.82, 9.08], [-6.59, 3.8, 10.74], [-6.6, -3.81, 14.05], [-6.6, 3.81, 15.72], [-6.6, -3.81, 17.39], [-6.6, 3.81, 20.6], [-6.6, -3.81, 22.26], [-6.6, 3.81, 23.93], [-6.59, -3.85, 27.22], [-6.57, 3.77, 28.88], [-6.59, -3.84, 30.51], [-6.59, -1.91, 7.41], [-1.65, 4.76, 9.08], [-6.59, -1.91, 10.74], [-1.65, 4.76, 14.05], [-6.6, -1.9, 15.72], [-1.65, 4.76, 17.39], [-6.6, -1.9, 20.6], [-1.65, 4.76, 22.26], [-6.6, -1.9, 23.93], [-1.64, 4.73, 27.2], [-6.59, -1.93, 28.86], [-1.63, 4.72, 30.55], [-1.64, 6.66, 7.41], [-1.65, -0.96, 9.08], [-1.65, 6.66, 10.74], [-1.65, -0.95, 14.05], [-1.65, 6.67, 15.72], [-1.65, -0.95, 17.39], [-1.65, 6.67, 20.6], [-1.65, -0.95, 22.26], [-1.65, 6.67, 23.93], [-1.64, -0.99, 27.21], [-1.64, 6.62, 28.87], [-1.64, -1.0, 30.53], [-7.57, -0.42, 53.02], [-6.06, -4.53, 52.56], [-1.99, 2.22, 52.56], [-6.42, -1.82, 52.56], [-3.17, 3.39, 51.7], [-7.02, -3.28, 51.18], [-2.01, 6.75, 50.21], [-1.72, 3.67, 50.21], [-0.85, 0.7, 50.21], [-7.58, -0.42, 49.32], [-3.18, 3.39, 48.71], [-6.51, -1.59, 47.87], [-7.1, 1.09, 47.87], [-2.52, 4.95, 47.87], [-7.03, -3.28, 46.88], [-7.58, -0.42, 46.47], [-1.5, 3.6, 45.48], [-0.9, 0.93, 45.48], [-5.49, -2.94, 45.48], [-3.18, 3.39, 44.64], [-7.03, -3.28, 44.0], [-2.71, 4.78, 43.13], [-6.27, -1.66, 43.14], [-2.21, 2.28, 43.14], [-7.58, -0.42, 42.28], [-3.18, 3.39, 41.63], [-1.96, 6.51, 40.79], [-6.03, -0.18, 40.79], [-1.54, 3.84, 40.79], [-7.03, -3.28, 39.82], [-7.58, -0.42, 39.38], [-6.05, -4.5, 38.41], [-1.97, 2.2, 38.41], [-6.46, -1.82, 38.41], [-3.18, 3.39, 37.56], [-7.03, -3.28, 36.95], [-2.01, 6.74, 36.07], [-1.72, 3.67, 36.06], [-0.85, 0.7, 36.07], [-7.58, -0.43, 35.08], [-3.18, 3.39, 34.57], [-6.48, -1.56, 33.7], [-7.16, 1.09, 33.72], [-2.53, 4.91, 33.71], [-7.0, -3.3, 33.25], [-5.92, 4.34, 53.02], [-4.41, 0.23, 52.56], [-6.94, 1.27, 52.56], [-4.77, 2.95, 52.56], [-8.12, 2.44, 51.7], [-5.37, 1.48, 51.18], [-5.31, -2.78, 50.21], [-6.67, 2.71, 50.21], [-5.8, -0.25, 50.21], [-5.93, 4.34, 49.32], [-8.13, 2.44, 48.71], [-4.86, 3.18, 47.87], [-3.8, -2.72, 47.87], [-5.82, -4.57, 47.87], [-5.38, 1.48, 46.88], [-5.93, 4.34, 46.47], [-6.44, 2.65, 45.48], [-5.85, -0.02, 45.48], [-3.84, 1.83, 45.48], [-8.13, 2.44, 44.64], [-5.38, 1.48, 44.0], [-6.01, -4.74, 43.13], [-4.62, 3.1, 43.14], [-7.16, 1.33, 43.14], [-5.93, 4.34, 42.28], [-8.13, 2.44, 41.63], [-5.26, -3.01, 40.79], [-4.38, 4.58, 40.79], [-6.49, 2.88, 40.79], [-5.38, 1.49, 39.82], [-5.93, 4.34, 39.38], [-4.4, 0.27, 38.41], [-6.92, 1.24, 38.41], [-4.81, 2.95, 38.41], [-8.13, 2.44, 37.57], [-5.38, 1.49, 36.95], [-5.31, -2.78, 36.06], [-6.66, 2.73, 36.07], [-5.81, -0.25, 36.06], [-5.92, 4.35, 35.08], [-8.12, 2.43, 34.59], [-4.82, 3.2, 33.69], [-3.86, -2.69, 33.7], [-5.79, -4.64, 33.71], [-5.4, 1.49, 33.22], [-2.62, 0.53, 53.02], [-2.76, 5.0, 52.56], [-3.64, -2.54, 52.56], [-1.48, -0.86, 52.56], [-4.82, -1.37, 51.7], [-3.73, 6.25, 51.18], [-3.66, 1.99, 50.21], [-3.37, -1.1, 50.21], [-4.15, 4.51, 50.21], [-2.63, 0.53, 49.32], [-4.83, -1.37, 48.71], [-1.56, -0.63, 47.87], [-2.15, 2.04, 47.87], [-4.17, 0.19, 47.87], [-3.73, 6.25, 46.88], [-2.63, 0.53, 46.47], [-3.15, -1.16, 45.48], [-4.2, 4.74, 45.48], [-2.19, 6.59, 45.48], [-4.83, -1.37, 44.64], [-3.73, 6.25, 44.0], [-4.36, 0.02, 43.13], [-1.32, -0.71, 43.14], [-3.86, -2.48, 43.14], [-2.63, 0.53, 42.28], [-4.83, -1.37, 41.63], [-3.61, 1.75, 40.79], [-1.08, 0.77, 40.79], [-3.19, -0.93, 40.79], [-3.73, 6.25, 39.82], [-2.63, 0.53, 39.38], [-2.75, 5.03, 38.41], [-3.62, -2.56, 38.41], [-1.51, -0.86, 38.41], [-4.83, -1.37, 37.56], [-3.73, 6.25, 36.95], [-3.66, 1.98, 36.06], [-3.37, -1.08, 36.06], [-4.16, 4.51, 36.06], [-2.63, 0.54, 35.08], [-4.84, -1.36, 34.57], [-1.53, -0.59, 33.74], [-2.18, 2.06, 33.7], [-4.17, 0.16, 33.69], [-3.73, 6.27, 33.26]], "largest_force_eV_per_A": 0.03}, "run_times": ["structure search with the learned potential PET-MAD and D3 (219 atoms): 403 s on 16 vCPUs (AMD EPYC).", "r²SCAN+rVV10 potentials and edges of a bulk crystal in our DFT code, 2 runs (6 to 30 atoms): 6 to 8 s each on 16 vCPUs (AMD EPYC).", "HSE06 band edges of a bulk crystal in our DFT code (6 atoms): 15 s on 16 vCPUs (AMD EPYC).", "HSE06 band edges of a bulk crystal in our DFT code (30 atoms): 26 s on 60 vCPUs (AMD EPYC).", "r²SCAN+rVV10 relaxation of a slab in our DFT code, 3 runs (84 to 219 atoms): 47 to 1,355 s each on 16 vCPUs (AMD EPYC).", "r²SCAN+rVV10 single point of a slab in our DFT code (219 atoms): 896 s on 60 vCPUs (Intel Xeon).", "r²SCAN+rVV10 single point of a slab in our DFT code, 2 runs (84 to 135 atoms): 142 to 220 s each on 16 vCPUs (AMD EPYC)."]}